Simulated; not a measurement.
{"series": "Thermal ALD on Co(0001) from CoCl2", "what_changes": "the co-reactant", "about": "These values are gathered from the members' own records, and the series may have further members that aren't given here. A pair of members is compared in the methods that have both. The methods disagree on it if two put it in opposite orders, each by more than any stated margin, and it's otherwise too close to tell if one is within that margin. Signs are counted likewise. A percentage is null where the mean size is within the margin. Agreement between methods doesn't show that they're right.", "quantities": [{"quantity": "the lowest temperature at which the film grows, limited or not, in K", "methods_and_checks": ["Our own mean-field simulations of thermal ALD on one face of the film, every 25 °C from 50 to 650 °C, with rate constants from plane-wave DFT: rev-vdW-DF2's structures and vibrations, and each functional's single points. Doses are 10 Pa of the precursor for 2 s and 100 Pa of each co-reactant for 10 s. optB88-vdW is close kin to rev-vdW-DF2, and RPBE has no dispersion, which can give a molecule a false barrier to landing. The model has only the film's own surface and buries free carbon only where a quantity says so, so it can miss the decomposition that ends a real window. It assumes that by-products never return, so that an uphill cycle can run, that a dose of Si or B limits itself, and that just one layer of a compound film can react in a cycle, and mixes freely. It also assumes that H and a co-reactant's own species don't crowd the precursor's, though in DFT's layers they do. Many windows rest on that, so a note gives rev-vdW-DF2's value with shared crowding where it differs. Each cycle has its own list of steps, whose choice can change a carbon-bearing precursor's growth hundreds of times, and decide whether there is any. A full layer can jam, since a step's products need their whole size in it, which can give a false lack of growth. Growth can be very sensitive to those sizes: making one residue 7% smaller cut one cycle's a hundredfold, and giving fragments that differ only in H their own sizes, in place of one, moved some onsets by over 200 K, in several functionals alike. Growth counts as the film's where it's near its composition, the precursor doesn't go on depositing with its residues, and no one foreign solid stays favoured, with over one atom a nm² of its foreign elements on the face, through all the doses (in unlimited growth, the precursor's) of the last cycle, or of most of the last ones where they swing. One usually is after some dose, so a real film may be impure. Growth doesn't count as self-limited where a longer dose of the precursor, or of a co-reactant with Al or Zn, was found to raise the deposit steeply, to several layers. All four functionals put every checked deposition from a halide, a carbonyl or RuO4 too far uphill, by about half of its enthalpy's mean size, so a lack of growth, or etching, may be false even where they agree. This model missed our pass mark against published processes (70% of each outcome right, and temperatures within 50 K, better than guessing their median and 75% in order). So did an earlier version, whose cases guided its changes. It ran at its own doses, on flat faces, and is fitted to no case, but wasn't built blind to any. Growth counted, self-limited or not, at any temperature that the paper tried, unless one foreign solid stayed favoured. The figures are rev-vdW-DF2's. Its new cases are too few for a pass. Of 6 processes that grew the metal, it grew it in 3, but all of those are just old cases with one more dose. In 6 that grew an oxide or a nitride, it grew no metal, but nothing else either. For 7 precursors, its temperatures of decomposition were a mean 219 K from the published ones (42% of the absolute temperature; +162 K with its sign), or 120 K (23%; +40 K) if their carbon can become graphite, against 85 K for guessing their median. Many of the published ones are only upper bounds, and one is disputed. On the old cases, which are no test of the changes, it grew the metal in 19 of the 24 that did (RPBE in 4, and rev-vdW-DF2 in 2 if every adsorbate crowds every other), and wrongly in 3 of the 11 that didn't. It was off by 78 K (16%; +58 K) in 18 lowest reported temperatures of growth, against 47 K for guessing, and by 267 K (50%; +255 K) in 8 of decomposition, or 126 K (24%; +37 K) with graphite, against 86 K. Temperatures outside 50 to 650 °C count as those ends, and without graphite 9 of the 15 precursors didn't decompose below 650 °C. Most of the processes that grew the metal burn the ligands of Ru, Rh or Ir, and none confirms the model's growth from a chloride, or of a silicide or an aluminide. The model also missed our pass mark on published processes for Co, Cu, Ni, Pt, W and four nitrides, with no silicide or aluminide among them. They were listed beforehand, but the model was then changed after runs on closely related cycles, and a few weren't calculated. In rev-vdW-DF2 it grew the metal in 13 of 15 that did (7 if every adsorbate crowds every other, and 4 in RPBE), though two of those were only a Cu precursor's own decomposition. The count stayed at 13 until more of nitrogen's steps were added, which made it 14, but that came after these results had been seen, so the gain is no test. It grew the metal in just 2 of 12 more that had been set aside as poorer tests. It grew a conducting nitride in 2 of 10 that did, and only from 450 °C. Of 28 that gave an oxide, another nitride or nothing, it wrongly grew the conductor in 11 (4 with that crowding), and nothing in 14. With O₂ or O₃ as the only co-reactant, all 12 processes of Co, Cu, Ni and W really gave oxides, but it gave the metal in 7. It was off by a mean 122 K (23% of the absolute temperature; +89 K with its sign) in 11 lowest reported temperatures of growth, most of all on the nitrides, against 79 K for guessing their median. In 11 temperatures of decomposition, many only bounds and none on Cu or Ni, it was off by 264 K (51%; +264 K), or 135 K (26%; +84 K) with graphite, against 66 K. Those figures count as 650 °C the 2 that didn't grow below that, and the 7 that didn't decompose (1 with graphite)."], "members": [{"member": "(CH3)2NNH2", "note": "None up to 923 K in r²SCAN+rVV10 and RPBE. For this halide the functionals may err downhill. rev-vdW-DF2's enthalpy of 1/2 [CoCl2]2(g) → Co(s) + Cl2(g) at 25 °C is 0.99 eV, 40% under ωB97M-V's 1.66 (which uses the metal's measured sublimation), and optB88-vdW's is near it. So their growth, above all by the precursor alone, may be false or begin too cold. In rev-vdW-DF2 CoCl2's dose is over 10,000 times its vapour pressure at 50 to 225 °C, so it would probably just condense there. The model doesn't let it, so any growth there may be false.", "rev-vdW-DF2": 573.0, "optB88-vdW": 623.0}, {"member": "(CH3)3CNH2", "note": "None up to 923 K in r²SCAN+rVV10 and RPBE. For this halide the functionals may err downhill. rev-vdW-DF2's enthalpy of 1/2 [CoCl2]2(g) → Co(s) + Cl2(g) at 25 °C is 0.99 eV, 40% under ωB97M-V's 1.66 (which uses the metal's measured sublimation), and optB88-vdW's is near it. So their growth, above all by the precursor alone, may be false or begin too cold. In rev-vdW-DF2 CoCl2's dose is over 10,000 times its vapour pressure at 50 to 225 °C, so it would probably just condense there. The model doesn't let it, so any growth there may be false.", "rev-vdW-DF2": 573.0, "optB88-vdW": 623.0}, {"member": "Al(CH3)3", "note": "None up to 923 K in rev-vdW-DF2, r²SCAN+rVV10, optB88-vdW and RPBE. With shared crowding, 573 K. The cycles already deposit from 623 K in rev-vdW-DF2 (solid C), 523 K in r²SCAN+rVV10 (solid C), 623 K in optB88-vdW (solid C) and 498 K in RPBE (solid C), and only the favouring of that solid keeps this from counting. How much of it would form wasn't calculated. For this halide the functionals may err downhill. rev-vdW-DF2's enthalpy of 1/2 [CoCl2]2(g) → Co(s) + Cl2(g) at 25 °C is 0.99 eV, 40% under ωB97M-V's 1.66 (which uses the metal's measured sublimation), and optB88-vdW's is near it. So their growth, above all by the precursor alone, may be false or begin too cold. That rate is an upper bound, and the pressure can be several powers of ten off, so any etching, onset or end of growth there is unsure. In rev-vdW-DF2 CoCl2's dose is over 10,000 times its vapour pressure at 50 to 225 °C, so it would probably just condense there. The model doesn't let it, so any growth there may be false. It may be saturated, since one layer of Al can reduce about 70 of a monohalide. Such swings need the model's uniform layer, and may not be real. Near or below the simulated amounts of C*, DFT's layers rebuild the face or react, so their saturation is unsure, and a real face may go on reacting."}, {"member": "AlH3(N(CH3)3)", "note": "None up to 923 K in rev-vdW-DF2, r²SCAN+rVV10 and optB88-vdW. With shared crowding, 548 K. The cycles already deposit from 323 K in rev-vdW-DF2 (solid AlN), 323 K in r²SCAN+rVV10 (solid AlCl3) and 323 K in RPBE (solid AlCl3), and only the favouring of that solid keeps this from counting. How much of it would form wasn't calculated. For this halide the functionals may err downhill. rev-vdW-DF2's enthalpy of 1/2 [CoCl2]2(g) → Co(s) + Cl2(g) at 25 °C is 0.99 eV, 40% under ωB97M-V's 1.66 (which uses the metal's measured sublimation), and optB88-vdW's is near it. So their growth, above all by the precursor alone, may be false or begin too cold. No calculated solid limits how fast AlHCl2 can leave, so that volatility is assumed. That rate is an upper bound, and the pressure can be several powers of ten off, so any etching, onset or end of growth there is unsure. In rev-vdW-DF2 CoCl2's dose is over 10,000 times its vapour pressure at 50 to 225 °C, so it would probably just condense there. The model doesn't let it, so any growth there may be false. Such swings need the model's uniform layer, and may not be real. Near or below the simulated amounts of C*, DFT's layers rebuild the face or react, so their saturation is unsure, and a real face may go on reacting.", "RPBE": 348.0}, {"member": "B2H6", "note": "With shared crowding, none. The cycles already deposit from 323 K in rev-vdW-DF2 (solid CoB), 323 K in r²SCAN+rVV10 (solid CoB), 323 K in optB88-vdW (solid CoB) and 323 K in RPBE (solid CoB), and only the favouring of that solid keeps this from counting. How much of it would form wasn't calculated. For this halide the functionals may err downhill. rev-vdW-DF2's enthalpy of 1/2 [CoCl2]2(g) → Co(s) + Cl2(g) at 25 °C is 0.99 eV, 40% under ωB97M-V's 1.66 (which uses the metal's measured sublimation), and optB88-vdW's is near it. So their growth, above all by the precursor alone, may be false or begin too cold. In rev-vdW-DF2 CoCl2's dose is over 10,000 times its vapour pressure at 50 to 225 °C, so it would probably just condense there. The model doesn't let it, so any growth there may be false. It may be saturated, since one layer of Si or B can reduce about 40. Near or below the simulated amounts of B*, DFT's layers rebuild the face or react, so their saturation is unsure, and a real face may go on reacting.", "rev-vdW-DF2": 373.0, "r²SCAN+rVV10": 573.0, "optB88-vdW": 573.0, "RPBE": 473.0}, {"member": "CH3CH(CH3)OH", "note": "None up to 923 K in r²SCAN+rVV10 and RPBE. For this halide the functionals may err downhill. rev-vdW-DF2's enthalpy of 1/2 [CoCl2]2(g) → Co(s) + Cl2(g) at 25 °C is 0.99 eV, 40% under ωB97M-V's 1.66 (which uses the metal's measured sublimation), and optB88-vdW's is near it. So their growth, above all by the precursor alone, may be false or begin too cold. With no Hubbard U, rev-vdW-DF2 forms CoO from its elements with a static energy of -1.58 eV, 32% less in size than r²SCAN+rVV10's -2.33, so it may miss an oxide. In rev-vdW-DF2 CoCl2's dose is over 10,000 times its vapour pressure at 50 to 225 °C, so it would probably just condense there. The model doesn't let it, so any growth there may be false.", "rev-vdW-DF2": 573.0, "optB88-vdW": 623.0}, {"member": "CH3CH2I and then H2", "note": "None up to 923 K in RPBE. With shared crowding, 523 K. The model keeps such atoms on top, for another dose to remove, so a real film may be less pure, or that solid. For this halide the functionals may err downhill. rev-vdW-DF2's enthalpy of 1/2 [CoCl2]2(g) → Co(s) + Cl2(g) at 25 °C is 0.99 eV, 40% under ωB97M-V's 1.66 (which uses the metal's measured sublimation), and optB88-vdW's is near it. So their growth, above all by the precursor alone, may be false or begin too cold. In rev-vdW-DF2 CoCl2's dose is over 10,000 times its vapour pressure at 50 to 225 °C, so it would probably just condense there. The model doesn't let it, so any growth there may be false.", "rev-vdW-DF2": 448.0, "r²SCAN+rVV10": 648.0, "optB88-vdW": 448.0}, {"member": "CH3CH2OH", "note": "None up to 923 K in RPBE. For this halide the functionals may err downhill. rev-vdW-DF2's enthalpy of 1/2 [CoCl2]2(g) → Co(s) + Cl2(g) at 25 °C is 0.99 eV, 40% under ωB97M-V's 1.66 (which uses the metal's measured sublimation), and optB88-vdW's is near it. So their growth, above all by the precursor alone, may be false or begin too cold. With no Hubbard U, rev-vdW-DF2 forms CoO from its elements with a static energy of -1.58 eV, 32% less in size than r²SCAN+rVV10's -2.33, so it may miss an oxide. In rev-vdW-DF2 CoCl2's dose is over 10,000 times its vapour pressure at 50 to 225 °C, so it would probably just condense there. The model doesn't let it, so any growth there may be false.", "rev-vdW-DF2": 573.0, "r²SCAN+rVV10": 823.0, "optB88-vdW": 623.0}, {"member": "CH3OH", "note": "None up to 923 K in RPBE. For this halide the functionals may err downhill. rev-vdW-DF2's enthalpy of 1/2 [CoCl2]2(g) → Co(s) + Cl2(g) at 25 °C is 0.99 eV, 40% under ωB97M-V's 1.66 (which uses the metal's measured sublimation), and optB88-vdW's is near it. So their growth, above all by the precursor alone, may be false or begin too cold. With no Hubbard U, rev-vdW-DF2 forms CoO from its elements with a static energy of -1.58 eV, 32% less in size than r²SCAN+rVV10's -2.33, so it may miss an oxide. In rev-vdW-DF2 CoCl2's dose is over 10,000 times its vapour pressure at 50 to 225 °C, so it would probably just condense there. The model doesn't let it, so any growth there may be false.", "rev-vdW-DF2": 573.0, "r²SCAN+rVV10": 898.0, "optB88-vdW": 623.0}, {"member": "H2", "note": "With shared crowding, 523 K. The model keeps such atoms on top, for another dose to remove, so a real film may be less pure, or that solid. For this halide the functionals may err downhill. rev-vdW-DF2's enthalpy of 1/2 [CoCl2]2(g) → Co(s) + Cl2(g) at 25 °C is 0.99 eV, 40% under ωB97M-V's 1.66 (which uses the metal's measured sublimation), and optB88-vdW's is near it. So their growth, above all by the precursor alone, may be false or begin too cold. In rev-vdW-DF2 CoCl2's dose is over 10,000 times its vapour pressure at 50 to 225 °C, so it would probably just condense there. The model doesn't let it, so any growth there may be false.", "rev-vdW-DF2": 448.0, "r²SCAN+rVV10": 648.0, "optB88-vdW": 448.0, "RPBE": 648.0}, {"member": "H2O", "note": "None up to 923 K in rev-vdW-DF2, r²SCAN+rVV10, optB88-vdW and RPBE. The cycles already deposit from 698 K in rev-vdW-DF2 (solid Co3O4) and 748 K in optB88-vdW (solid Co3O4), and only the favouring of that solid keeps this from counting. How much of it would form wasn't calculated. For this halide the functionals may err downhill. rev-vdW-DF2's enthalpy of 1/2 [CoCl2]2(g) → Co(s) + Cl2(g) at 25 °C is 0.99 eV, 40% under ωB97M-V's 1.66 (which uses the metal's measured sublimation), and optB88-vdW's is near it. So their growth, above all by the precursor alone, may be false or begin too cold. With no Hubbard U, rev-vdW-DF2 forms CoO from its elements with a static energy of -1.58 eV, 32% less in size than r²SCAN+rVV10's -2.33, so it may miss an oxide. In rev-vdW-DF2 CoCl2's dose is over 10,000 times its vapour pressure at 50 to 225 °C, so it would probably just condense there. The model doesn't let it, so any growth there may be false."}, {"member": "HCHO", "note": "None up to 923 K in RPBE. The cycles already deposit from 548 K in rev-vdW-DF2 (solid CoCl2), and only the favouring of that solid keeps this from counting. How much of it would form wasn't calculated. For this halide the functionals may err downhill. rev-vdW-DF2's enthalpy of 1/2 [CoCl2]2(g) → Co(s) + Cl2(g) at 25 °C is 0.99 eV, 40% under ωB97M-V's 1.66 (which uses the metal's measured sublimation), and optB88-vdW's is near it. So their growth, above all by the precursor alone, may be false or begin too cold. With no Hubbard U, rev-vdW-DF2 forms CoO from its elements with a static energy of -1.58 eV, 32% less in size than r²SCAN+rVV10's -2.33, so it may miss an oxide. In rev-vdW-DF2 CoCl2's dose is over 10,000 times its vapour pressure at 50 to 225 °C, so it would probably just condense there. The model doesn't let it, so any growth there may be false. Near or below the simulated amounts of C*, DFT's layers rebuild the face or react, so their saturation is unsure, and a real face may go on reacting.", "rev-vdW-DF2": 573.0, "r²SCAN+rVV10": 698.0, "optB88-vdW": 598.0}, {"member": "HCOOH", "note": "None up to 923 K in r²SCAN+rVV10 and RPBE. The cycles already deposit from 673 K in r²SCAN+rVV10 (solid Co3O4), and only the favouring of that solid keeps this from counting. How much of it would form wasn't calculated. For this halide the functionals may err downhill. rev-vdW-DF2's enthalpy of 1/2 [CoCl2]2(g) → Co(s) + Cl2(g) at 25 °C is 0.99 eV, 40% under ωB97M-V's 1.66 (which uses the metal's measured sublimation), and optB88-vdW's is near it. So their growth, above all by the precursor alone, may be false or begin too cold. With no Hubbard U, rev-vdW-DF2 forms CoO from its elements with a static energy of -1.58 eV, 32% less in size than r²SCAN+rVV10's -2.33, so it may miss an oxide. In rev-vdW-DF2 CoCl2's dose is over 10,000 times its vapour pressure at 50 to 225 °C, so it would probably just condense there. The model doesn't let it, so any growth there may be false.", "rev-vdW-DF2": 573.0, "optB88-vdW": 573.0}, {"member": "HI and then H2", "note": "Perhaps lower in rev-vdW-DF2, r²SCAN+rVV10, optB88-vdW and RPBE. For this halide the functionals may err downhill. rev-vdW-DF2's enthalpy of 1/2 [CoCl2]2(g) → Co(s) + Cl2(g) at 25 °C is 0.99 eV, 40% under ωB97M-V's 1.66 (which uses the metal's measured sublimation), and optB88-vdW's is near it. So their growth, above all by the precursor alone, may be false or begin too cold. In rev-vdW-DF2 CoCl2's dose is over 10,000 times its vapour pressure at 50 to 225 °C, so it would probably just condense there. The model doesn't let it, so any growth there may be false.", "rev-vdW-DF2": 323.0, "r²SCAN+rVV10": 323.0, "optB88-vdW": 323.0, "RPBE": 323.0}, {"member": "NH3", "note": "None up to 923 K in RPBE. Its outcome depends on steps whose tops weren't found. For this halide the functionals may err downhill. rev-vdW-DF2's enthalpy of 1/2 [CoCl2]2(g) → Co(s) + Cl2(g) at 25 °C is 0.99 eV, 40% under ωB97M-V's 1.66 (which uses the metal's measured sublimation), and optB88-vdW's is near it. So their growth, above all by the precursor alone, may be false or begin too cold. In rev-vdW-DF2 CoCl2's dose is over 10,000 times its vapour pressure at 50 to 225 °C, so it would probably just condense there. The model doesn't let it, so any growth there may be false.", "rev-vdW-DF2": 573.0, "r²SCAN+rVV10": 773.0, "optB88-vdW": 598.0}, {"member": "NH3 and then H2", "note": "With shared crowding, 523 K. The model keeps such atoms on top, for another dose to remove, so a real film may be less pure, or that solid. For this halide the functionals may err downhill. rev-vdW-DF2's enthalpy of 1/2 [CoCl2]2(g) → Co(s) + Cl2(g) at 25 °C is 0.99 eV, 40% under ωB97M-V's 1.66 (which uses the metal's measured sublimation), and optB88-vdW's is near it. So their growth, above all by the precursor alone, may be false or begin too cold. In rev-vdW-DF2 CoCl2's dose is over 10,000 times its vapour pressure at 50 to 225 °C, so it would probably just condense there. The model doesn't let it, so any growth there may be false.", "rev-vdW-DF2": 448.0, "r²SCAN+rVV10": 648.0, "optB88-vdW": 448.0, "RPBE": 648.0}, {"member": "O2", "note": "None up to 923 K in rev-vdW-DF2, r²SCAN+rVV10, optB88-vdW and RPBE. The cycles already deposit from 723 K in rev-vdW-DF2 (solid Co3O4) and 748 K in optB88-vdW (solid Co3O4), and only the favouring of that solid keeps this from counting. How much of it would form wasn't calculated. With O2 or O3 alone, all 12 checked published processes of Co, Cu, Ni and W gave oxides, which can't grow in these cycles, so the growth of metallic Co is probably false. For this halide the functionals may err downhill. rev-vdW-DF2's enthalpy of 1/2 [CoCl2]2(g) → Co(s) + Cl2(g) at 25 °C is 0.99 eV, 40% under ωB97M-V's 1.66 (which uses the metal's measured sublimation), and optB88-vdW's is near it. So their growth, above all by the precursor alone, may be false or begin too cold. With no Hubbard U, rev-vdW-DF2 forms CoO from its elements with a static energy of -1.58 eV, 32% less in size than r²SCAN+rVV10's -2.33, so it may miss an oxide. CoO leaves as fast as its vapour pressure in the model allows at 650 °C in RPBE. That rate is an upper bound, and the pressure can be several powers of ten off, so any etching, onset or end of growth there is unsure. In rev-vdW-DF2 CoCl2's dose is over 10,000 times its vapour pressure at 50 to 225 °C, so it would probably just condense there. The model doesn't let it, so any growth there may be false."}, {"member": "O2 and then CH3OH", "note": "None up to 923 K in rev-vdW-DF2, r²SCAN+rVV10, optB88-vdW and RPBE. The cycles already deposit from 723 K in rev-vdW-DF2 (solid Co3O4), 873 K in r²SCAN+rVV10 (solid CoO) and 723 K in optB88-vdW (solid Co3O4), and only the favouring of that solid keeps this from counting. How much of it would form wasn't calculated. For this halide the functionals may err downhill. rev-vdW-DF2's enthalpy of 1/2 [CoCl2]2(g) → Co(s) + Cl2(g) at 25 °C is 0.99 eV, 40% under ωB97M-V's 1.66 (which uses the metal's measured sublimation), and optB88-vdW's is near it. So their growth, above all by the precursor alone, may be false or begin too cold. With no Hubbard U, rev-vdW-DF2 forms CoO from its elements with a static energy of -1.58 eV, 32% less in size than r²SCAN+rVV10's -2.33, so it may miss an oxide. CoO leaves as fast as its vapour pressure in the model allows at 650 °C in RPBE. That rate is an upper bound, and the pressure can be several powers of ten off, so any etching, onset or end of growth there is unsure. In rev-vdW-DF2 CoCl2's dose is over 10,000 times its vapour pressure at 50 to 225 °C, so it would probably just condense there. The model doesn't let it, so any growth there may be false."}, {"member": "O2 and then H2", "note": "With shared crowding, 548 K. The cycles already deposit from 323 K in r²SCAN+rVV10 (solid Co3O4) and 398 K in optB88-vdW (solid Co3O4), and only the favouring of that solid keeps this from counting. How much of it would form wasn't calculated. At 225 °C rev-vdW-DF2 favours solid CoCl2 after CoCl2, by 0.03 eV an atom; and Co3O4 after O2, by 0.78 eV an atom. The model keeps such atoms on top, for another dose to remove, so a real film may be less pure, or that solid. For this halide the functionals may err downhill. rev-vdW-DF2's enthalpy of 1/2 [CoCl2]2(g) → Co(s) + Cl2(g) at 25 °C is 0.99 eV, 40% under ωB97M-V's 1.66 (which uses the metal's measured sublimation), and optB88-vdW's is near it. So their growth, above all by the precursor alone, may be false or begin too cold. With no Hubbard U, rev-vdW-DF2 forms CoO from its elements with a static energy of -1.58 eV, 32% less in size than r²SCAN+rVV10's -2.33, so it may miss an oxide. CoO leaves as fast as its vapour pressure in the model allows at 650 °C in RPBE. That rate is an upper bound, and the pressure can be several powers of ten off, so any etching, onset or end of growth there is unsure. In rev-vdW-DF2 CoCl2's dose is over 10,000 times its vapour pressure at 50 to 225 °C, so it would probably just condense there. The model doesn't let it, so any growth there may be false.", "rev-vdW-DF2": 373.0, "r²SCAN+rVV10": 373.0, "optB88-vdW": 423.0, "RPBE": 398.0}, {"member": "O2 and then NH3", "note": "None up to 923 K in optB88-vdW and RPBE. With shared crowding, none. The cycles already deposit from 523 K in rev-vdW-DF2 (solid Co3O4), 423 K in r²SCAN+rVV10 (solid Co3O4) and 523 K in optB88-vdW (solid Co3O4), and only the favouring of that solid keeps this from counting. How much of it would form wasn't calculated. The model keeps such atoms on top, for another dose to remove, so a real film may be less pure, or that solid. For this halide the functionals may err downhill. rev-vdW-DF2's enthalpy of 1/2 [CoCl2]2(g) → Co(s) + Cl2(g) at 25 °C is 0.99 eV, 40% under ωB97M-V's 1.66 (which uses the metal's measured sublimation), and optB88-vdW's is near it. So their growth, above all by the precursor alone, may be false or begin too cold. With no Hubbard U, rev-vdW-DF2 forms CoO from its elements with a static energy of -1.58 eV, 32% less in size than r²SCAN+rVV10's -2.33, so it may miss an oxide. CoO leaves as fast as its vapour pressure in the model allows at 650 °C in RPBE. That rate is an upper bound, and the pressure can be several powers of ten off, so any etching, onset or end of growth there is unsure. In rev-vdW-DF2 CoCl2's dose is over 10,000 times its vapour pressure at 50 to 225 °C, so it would probably just condense there. The model doesn't let it, so any growth there may be false. Whether the film grows up to 400 °C in rev-vdW-DF2 is reversed if a metal atom can join or leave the film with one halogen, as at a kink.", "rev-vdW-DF2": 573.0, "r²SCAN+rVV10": 523.0}, {"member": "Si2H6", "note": "With shared crowding, 548 K. The cycles already deposit from 323 K in rev-vdW-DF2 (solid CoSi), 323 K in r²SCAN+rVV10 (solid CoSi), 323 K in optB88-vdW (solid Co2Si) and 323 K in RPBE (solid Co2Si), and only the favouring of that solid keeps this from counting. How much of it would form wasn't calculated. At 225 °C rev-vdW-DF2 favours solid CoCl2 after CoCl2, by 0.03 eV an atom; and CoSi after Si2H6, by 0.70 eV an atom. The model keeps such atoms on top, for another dose to remove, so a real film may be less pure, or that solid. For this halide the functionals may err downhill. rev-vdW-DF2's enthalpy of 1/2 [CoCl2]2(g) → Co(s) + Cl2(g) at 25 °C is 0.99 eV, 40% under ωB97M-V's 1.66 (which uses the metal's measured sublimation), and optB88-vdW's is near it. So their growth, above all by the precursor alone, may be false or begin too cold. In rev-vdW-DF2 CoCl2's dose is over 10,000 times its vapour pressure at 50 to 225 °C, so it would probably just condense there. The model doesn't let it, so any growth there may be false.", "rev-vdW-DF2": 348.0, "r²SCAN+rVV10": 398.0, "optB88-vdW": 348.0, "RPBE": 348.0}, {"member": "SiH(CH3)3", "note": "None up to 923 K in rev-vdW-DF2, r²SCAN+rVV10 and optB88-vdW. With shared crowding, 573 K. The cycles already deposit from 323 K in rev-vdW-DF2 (solid C), 323 K in r²SCAN+rVV10 (solid C) and 323 K in optB88-vdW (solid C), and only the favouring of that solid keeps this from counting. How much of it would form wasn't calculated. For this halide the functionals may err downhill. rev-vdW-DF2's enthalpy of 1/2 [CoCl2]2(g) → Co(s) + Cl2(g) at 25 °C is 0.99 eV, 40% under ωB97M-V's 1.66 (which uses the metal's measured sublimation), and optB88-vdW's is near it. So their growth, above all by the precursor alone, may be false or begin too cold. In rev-vdW-DF2 CoCl2's dose is over 10,000 times its vapour pressure at 50 to 225 °C, so it would probably just condense there. The model doesn't let it, so any growth there may be false. At 125 °C in r²SCAN+rVV10 the cycles don't settle, but swing, and their mean is given. Such swings need the model's uniform layer, and may not be real. Near or below the simulated amounts of C*, DFT's layers rebuild the face or react, so their saturation is unsure, and a real face may go on reacting.", "RPBE": 473.0}, {"member": "SiH4", "note": "With shared crowding, 623 K. The cycles already deposit from 323 K in rev-vdW-DF2 (solid CoSi), 448 K in r²SCAN+rVV10 (solid Si) and 323 K in optB88-vdW (solid Co2Si), and only the favouring of that solid keeps this from counting. How much of it would form wasn't calculated. At 225 °C rev-vdW-DF2 favours solid CoCl2 after CoCl2, by 0.03 eV an atom; and Si after SiH4, by 2.04 eV an atom. The model keeps such atoms on top, for another dose to remove, so a real film may be less pure, or that solid. For this halide the functionals may err downhill. rev-vdW-DF2's enthalpy of 1/2 [CoCl2]2(g) → Co(s) + Cl2(g) at 25 °C is 0.99 eV, 40% under ωB97M-V's 1.66 (which uses the metal's measured sublimation), and optB88-vdW's is near it. So their growth, above all by the precursor alone, may be false or begin too cold. In rev-vdW-DF2 CoCl2's dose is over 10,000 times its vapour pressure at 50 to 225 °C, so it would probably just condense there. The model doesn't let it, so any growth there may be false. At 75 °C in RPBE the cycles don't settle, but swing, and their mean is given. Such swings need the model's uniform layer, and may not be real.", "rev-vdW-DF2": 348.0, "r²SCAN+rVV10": 473.0, "optB88-vdW": 348.0, "RPBE": 348.0}, {"member": "Zn(C2H5)2", "note": "None up to 923 K in rev-vdW-DF2, r²SCAN+rVV10 and optB88-vdW. With shared crowding, 573 K. The cycles already deposit from 473 K in rev-vdW-DF2 (solid C) and 423 K in optB88-vdW (solid C), and only the favouring of that solid keeps this from counting. How much of it would form wasn't calculated. For this halide the functionals may err downhill. rev-vdW-DF2's enthalpy of 1/2 [CoCl2]2(g) → Co(s) + Cl2(g) at 25 °C is 0.99 eV, 40% under ωB97M-V's 1.66 (which uses the metal's measured sublimation), and optB88-vdW's is near it. So their growth, above all by the precursor alone, may be false or begin too cold. In rev-vdW-DF2 the equations couldn't be integrated at some temperatures up to 400 °C, which count as giving no growth. That rate is an upper bound, and the pressure can be several powers of ten off, so any etching, onset or end of growth there is unsure. In rev-vdW-DF2 CoCl2's dose is over 10,000 times its vapour pressure at 50 to 225 °C, so it would probably just condense there. The model doesn't let it, so any growth there may be false. Only thresholds tell the two apart, so it may still rise in step with the dose. At 100 °C in optB88-vdW the cycles don't settle, but swing, and their mean is given. Such swings need the model's uniform layer, and may not be real. Near or below the simulated amounts of C*, DFT's layers rebuild the face or react, so their saturation is unsure, and a real face may go on reacting.", "RPBE": 423.0}, {"member": "chd", "note": "None up to 923 K in RPBE. For this halide the functionals may err downhill. rev-vdW-DF2's enthalpy of 1/2 [CoCl2]2(g) → Co(s) + Cl2(g) at 25 °C is 0.99 eV, 40% under ωB97M-V's 1.66 (which uses the metal's measured sublimation), and optB88-vdW's is near it. So their growth, above all by the precursor alone, may be false or begin too cold. In rev-vdW-DF2 CoCl2's dose is over 10,000 times its vapour pressure at 50 to 225 °C, so it would probably just condense there. The model doesn't let it, so any growth there may be false. Near or below the simulated amounts of C*, DFT's layers rebuild the face or react, so their saturation is unsure, and a real face may go on reacting.", "rev-vdW-DF2": 573.0, "r²SCAN+rVV10": 698.0, "optB88-vdW": 623.0}], "agreement": {"margin": 25.0, "all methods but RPBE": {"on_each_member's_sign": {"agree": 18, "disagree": 0}, "on_each_pair's_order": {"agree": 84, "disagree": 8, "too_close_to_tell": 57}}, "all methods": {"on_each_member's_sign": {"agree": 18, "disagree": 0}, "on_each_pair's_order": {"agree": 84, "disagree": 8, "too_close_to_tell": 57}}, "optB88-vdW against rev-vdW-DF2": {"on_each_member's_sign": {"agree": 17, "disagree": 0}, "on_each_pair's_order": {"agree": 80, "disagree": 3, "too_close_to_tell": 53}, "mean_difference": 35.3, "mean_absolute_difference_as_percent_of_the_mean_size": 7.3, "mean_absolute_difference_in_changes_between_members_as_percent_of_their_mean_size": 39.8}, "r²SCAN+rVV10 against rev-vdW-DF2": {"on_each_member's_sign": {"agree": 14, "disagree": 0}, "on_each_pair's_order": {"agree": 61, "disagree": 4, "too_close_to_tell": 26}, "mean_difference": 139.0, "mean_absolute_difference_as_percent_of_the_mean_size": 31.3, "mean_absolute_difference_in_changes_between_members_as_percent_of_their_mean_size": 105.9}, "RPBE against rev-vdW-DF2": {"on_each_member's_sign": {"agree": 7, "disagree": 0}, "on_each_pair's_order": {"agree": 12, "disagree": 0, "too_close_to_tell": 9}, "mean_difference": 75.0, "mean_absolute_difference_as_percent_of_the_mean_size": 19.7, "mean_absolute_difference_in_changes_between_members_as_percent_of_their_mean_size": 183.3}}}, {"quantity": "the width of the film's window of self-limited growth up to 400 °C, in K (25 for each temperature in it)", "methods_and_checks": ["Our own mean-field simulations of thermal ALD on one face of the film, every 25 °C from 50 to 650 °C, with rate constants from plane-wave DFT: rev-vdW-DF2's structures and vibrations, and each functional's single points. Doses are 10 Pa of the precursor for 2 s and 100 Pa of each co-reactant for 10 s. optB88-vdW is close kin to rev-vdW-DF2, and RPBE has no dispersion, which can give a molecule a false barrier to landing. The model has only the film's own surface and buries free carbon only where a quantity says so, so it can miss the decomposition that ends a real window. It assumes that by-products never return, so that an uphill cycle can run, that a dose of Si or B limits itself, and that just one layer of a compound film can react in a cycle, and mixes freely. It also assumes that H and a co-reactant's own species don't crowd the precursor's, though in DFT's layers they do. Many windows rest on that, so a note gives rev-vdW-DF2's value with shared crowding where it differs. Each cycle has its own list of steps, whose choice can change a carbon-bearing precursor's growth hundreds of times, and decide whether there is any. A full layer can jam, since a step's products need their whole size in it, which can give a false lack of growth. Growth can be very sensitive to those sizes: making one residue 7% smaller cut one cycle's a hundredfold, and giving fragments that differ only in H their own sizes, in place of one, moved some onsets by over 200 K, in several functionals alike. Growth counts as the film's where it's near its composition, the precursor doesn't go on depositing with its residues, and no one foreign solid stays favoured, with over one atom a nm² of its foreign elements on the face, through all the doses (in unlimited growth, the precursor's) of the last cycle, or of most of the last ones where they swing. One usually is after some dose, so a real film may be impure. Growth doesn't count as self-limited where a longer dose of the precursor, or of a co-reactant with Al or Zn, was found to raise the deposit steeply, to several layers. All four functionals put every checked deposition from a halide, a carbonyl or RuO4 too far uphill, by about half of its enthalpy's mean size, so a lack of growth, or etching, may be false even where they agree. This model missed our pass mark against published processes (70% of each outcome right, and temperatures within 50 K, better than guessing their median and 75% in order). So did an earlier version, whose cases guided its changes. It ran at its own doses, on flat faces, and is fitted to no case, but wasn't built blind to any. Growth counted, self-limited or not, at any temperature that the paper tried, unless one foreign solid stayed favoured. The figures are rev-vdW-DF2's. Its new cases are too few for a pass. Of 6 processes that grew the metal, it grew it in 3, but all of those are just old cases with one more dose. In 6 that grew an oxide or a nitride, it grew no metal, but nothing else either. For 7 precursors, its temperatures of decomposition were a mean 219 K from the published ones (42% of the absolute temperature; +162 K with its sign), or 120 K (23%; +40 K) if their carbon can become graphite, against 85 K for guessing their median. Many of the published ones are only upper bounds, and one is disputed. On the old cases, which are no test of the changes, it grew the metal in 19 of the 24 that did (RPBE in 4, and rev-vdW-DF2 in 2 if every adsorbate crowds every other), and wrongly in 3 of the 11 that didn't. It was off by 78 K (16%; +58 K) in 18 lowest reported temperatures of growth, against 47 K for guessing, and by 267 K (50%; +255 K) in 8 of decomposition, or 126 K (24%; +37 K) with graphite, against 86 K. Temperatures outside 50 to 650 °C count as those ends, and without graphite 9 of the 15 precursors didn't decompose below 650 °C. Most of the processes that grew the metal burn the ligands of Ru, Rh or Ir, and none confirms the model's growth from a chloride, or of a silicide or an aluminide. The model also missed our pass mark on published processes for Co, Cu, Ni, Pt, W and four nitrides, with no silicide or aluminide among them. They were listed beforehand, but the model was then changed after runs on closely related cycles, and a few weren't calculated. In rev-vdW-DF2 it grew the metal in 13 of 15 that did (7 if every adsorbate crowds every other, and 4 in RPBE), though two of those were only a Cu precursor's own decomposition. The count stayed at 13 until more of nitrogen's steps were added, which made it 14, but that came after these results had been seen, so the gain is no test. It grew the metal in just 2 of 12 more that had been set aside as poorer tests. It grew a conducting nitride in 2 of 10 that did, and only from 450 °C. Of 28 that gave an oxide, another nitride or nothing, it wrongly grew the conductor in 11 (4 with that crowding), and nothing in 14. With O₂ or O₃ as the only co-reactant, all 12 processes of Co, Cu, Ni and W really gave oxides, but it gave the metal in 7. It was off by a mean 122 K (23% of the absolute temperature; +89 K with its sign) in 11 lowest reported temperatures of growth, most of all on the nitrides, against 79 K for guessing their median. In 11 temperatures of decomposition, many only bounds and none on Cu or Ni, it was off by 264 K (51%; +264 K), or 135 K (26%; +84 K) with graphite, against 66 K. Those figures count as 650 °C the 2 that didn't grow below that, and the 7 that didn't decompose (1 with graphite)."], "members": [{"member": "(CH3)2NNH2", "note": "For this halide the functionals may err downhill. rev-vdW-DF2's enthalpy of 1/2 [CoCl2]2(g) → Co(s) + Cl2(g) at 25 °C is 0.99 eV, 40% under ωB97M-V's 1.66 (which uses the metal's measured sublimation), and optB88-vdW's is near it. So their growth, above all by the precursor alone, may be false or begin too cold. In rev-vdW-DF2 CoCl2's dose is over 10,000 times its vapour pressure at 50 to 225 °C, so it would probably just condense there. The model doesn't let it, so any growth there may be false.", "rev-vdW-DF2": 0.0, "r²SCAN+rVV10": 0.0, "optB88-vdW": 0.0, "RPBE": 0.0}, {"member": "(CH3)3CNH2", "note": "For this halide the functionals may err downhill. rev-vdW-DF2's enthalpy of 1/2 [CoCl2]2(g) → Co(s) + Cl2(g) at 25 °C is 0.99 eV, 40% under ωB97M-V's 1.66 (which uses the metal's measured sublimation), and optB88-vdW's is near it. So their growth, above all by the precursor alone, may be false or begin too cold. In rev-vdW-DF2 CoCl2's dose is over 10,000 times its vapour pressure at 50 to 225 °C, so it would probably just condense there. The model doesn't let it, so any growth there may be false.", "rev-vdW-DF2": 0.0, "r²SCAN+rVV10": 0.0, "optB88-vdW": 0.0, "RPBE": 0.0}, {"member": "Al(CH3)3", "note": "For this halide the functionals may err downhill. rev-vdW-DF2's enthalpy of 1/2 [CoCl2]2(g) → Co(s) + Cl2(g) at 25 °C is 0.99 eV, 40% under ωB97M-V's 1.66 (which uses the metal's measured sublimation), and optB88-vdW's is near it. So their growth, above all by the precursor alone, may be false or begin too cold. That rate is an upper bound, and the pressure can be several powers of ten off, so any etching, onset or end of growth there is unsure. In rev-vdW-DF2 CoCl2's dose is over 10,000 times its vapour pressure at 50 to 225 °C, so it would probably just condense there. The model doesn't let it, so any growth there may be false. It may be saturated, since one layer of Al can reduce about 70 of a monohalide. Such swings need the model's uniform layer, and may not be real. Near or below the simulated amounts of C*, DFT's layers rebuild the face or react, so their saturation is unsure, and a real face may go on reacting.", "rev-vdW-DF2": 0.0, "r²SCAN+rVV10": 0.0, "optB88-vdW": 0.0, "RPBE": 0.0}, {"member": "AlH3(N(CH3)3)", "note": "With shared crowding, 125 K. For this halide the functionals may err downhill. rev-vdW-DF2's enthalpy of 1/2 [CoCl2]2(g) → Co(s) + Cl2(g) at 25 °C is 0.99 eV, 40% under ωB97M-V's 1.66 (which uses the metal's measured sublimation), and optB88-vdW's is near it. So their growth, above all by the precursor alone, may be false or begin too cold. No calculated solid limits how fast AlHCl2 can leave, so that volatility is assumed. That rate is an upper bound, and the pressure can be several powers of ten off, so any etching, onset or end of growth there is unsure. In rev-vdW-DF2 CoCl2's dose is over 10,000 times its vapour pressure at 50 to 225 °C, so it would probably just condense there. The model doesn't let it, so any growth there may be false. Such swings need the model's uniform layer, and may not be real. Near or below the simulated amounts of C*, DFT's layers rebuild the face or react, so their saturation is unsure, and a real face may go on reacting.", "rev-vdW-DF2": 0.0, "r²SCAN+rVV10": 0.0, "optB88-vdW": 0.0, "RPBE": 0.0}, {"member": "B2H6", "note": "For this halide the functionals may err downhill. rev-vdW-DF2's enthalpy of 1/2 [CoCl2]2(g) → Co(s) + Cl2(g) at 25 °C is 0.99 eV, 40% under ωB97M-V's 1.66 (which uses the metal's measured sublimation), and optB88-vdW's is near it. So their growth, above all by the precursor alone, may be false or begin too cold. In rev-vdW-DF2 CoCl2's dose is over 10,000 times its vapour pressure at 50 to 225 °C, so it would probably just condense there. The model doesn't let it, so any growth there may be false. It may be saturated, since one layer of Si or B can reduce about 40. Near or below the simulated amounts of B*, DFT's layers rebuild the face or react, so their saturation is unsure, and a real face may go on reacting.", "rev-vdW-DF2": 0.0, "r²SCAN+rVV10": 0.0, "optB88-vdW": 0.0, "RPBE": 0.0}, {"member": "CH3CH(CH3)OH", "note": "For this halide the functionals may err downhill. rev-vdW-DF2's enthalpy of 1/2 [CoCl2]2(g) → Co(s) + Cl2(g) at 25 °C is 0.99 eV, 40% under ωB97M-V's 1.66 (which uses the metal's measured sublimation), and optB88-vdW's is near it. So their growth, above all by the precursor alone, may be false or begin too cold. With no Hubbard U, rev-vdW-DF2 forms CoO from its elements with a static energy of -1.58 eV, 32% less in size than r²SCAN+rVV10's -2.33, so it may miss an oxide. In rev-vdW-DF2 CoCl2's dose is over 10,000 times its vapour pressure at 50 to 225 °C, so it would probably just condense there. The model doesn't let it, so any growth there may be false.", "rev-vdW-DF2": 0.0, "r²SCAN+rVV10": 0.0, "optB88-vdW": 0.0, "RPBE": 0.0}, {"member": "CH3CH2I and then H2", "note": "With shared crowding, 25 K. The model keeps such atoms on top, for another dose to remove, so a real film may be less pure, or that solid. For this halide the functionals may err downhill. rev-vdW-DF2's enthalpy of 1/2 [CoCl2]2(g) → Co(s) + Cl2(g) at 25 °C is 0.99 eV, 40% under ωB97M-V's 1.66 (which uses the metal's measured sublimation), and optB88-vdW's is near it. So their growth, above all by the precursor alone, may be false or begin too cold. In rev-vdW-DF2 CoCl2's dose is over 10,000 times its vapour pressure at 50 to 225 °C, so it would probably just condense there. The model doesn't let it, so any growth there may be false.", "RPBE": 0.0}, {"member": "CH3CH2OH", "note": "For this halide the functionals may err downhill. rev-vdW-DF2's enthalpy of 1/2 [CoCl2]2(g) → Co(s) + Cl2(g) at 25 °C is 0.99 eV, 40% under ωB97M-V's 1.66 (which uses the metal's measured sublimation), and optB88-vdW's is near it. So their growth, above all by the precursor alone, may be false or begin too cold. With no Hubbard U, rev-vdW-DF2 forms CoO from its elements with a static energy of -1.58 eV, 32% less in size than r²SCAN+rVV10's -2.33, so it may miss an oxide. In rev-vdW-DF2 CoCl2's dose is over 10,000 times its vapour pressure at 50 to 225 °C, so it would probably just condense there. The model doesn't let it, so any growth there may be false.", "rev-vdW-DF2": 0.0, "r²SCAN+rVV10": 0.0, "optB88-vdW": 0.0, "RPBE": 0.0}, {"member": "CH3OH", "note": "For this halide the functionals may err downhill. rev-vdW-DF2's enthalpy of 1/2 [CoCl2]2(g) → Co(s) + Cl2(g) at 25 °C is 0.99 eV, 40% under ωB97M-V's 1.66 (which uses the metal's measured sublimation), and optB88-vdW's is near it. So their growth, above all by the precursor alone, may be false or begin too cold. With no Hubbard U, rev-vdW-DF2 forms CoO from its elements with a static energy of -1.58 eV, 32% less in size than r²SCAN+rVV10's -2.33, so it may miss an oxide. In rev-vdW-DF2 CoCl2's dose is over 10,000 times its vapour pressure at 50 to 225 °C, so it would probably just condense there. The model doesn't let it, so any growth there may be false.", "rev-vdW-DF2": 0.0, "r²SCAN+rVV10": 0.0, "optB88-vdW": 0.0, "RPBE": 0.0}, {"member": "H2", "note": "With shared crowding, 25 K. The model keeps such atoms on top, for another dose to remove, so a real film may be less pure, or that solid. For this halide the functionals may err downhill. rev-vdW-DF2's enthalpy of 1/2 [CoCl2]2(g) → Co(s) + Cl2(g) at 25 °C is 0.99 eV, 40% under ωB97M-V's 1.66 (which uses the metal's measured sublimation), and optB88-vdW's is near it. So their growth, above all by the precursor alone, may be false or begin too cold. In rev-vdW-DF2 CoCl2's dose is over 10,000 times its vapour pressure at 50 to 225 °C, so it would probably just condense there. The model doesn't let it, so any growth there may be false."}, {"member": "H2O", "note": "For this halide the functionals may err downhill. rev-vdW-DF2's enthalpy of 1/2 [CoCl2]2(g) → Co(s) + Cl2(g) at 25 °C is 0.99 eV, 40% under ωB97M-V's 1.66 (which uses the metal's measured sublimation), and optB88-vdW's is near it. So their growth, above all by the precursor alone, may be false or begin too cold. With no Hubbard U, rev-vdW-DF2 forms CoO from its elements with a static energy of -1.58 eV, 32% less in size than r²SCAN+rVV10's -2.33, so it may miss an oxide. In rev-vdW-DF2 CoCl2's dose is over 10,000 times its vapour pressure at 50 to 225 °C, so it would probably just condense there. The model doesn't let it, so any growth there may be false.", "rev-vdW-DF2": 0.0, "r²SCAN+rVV10": 0.0, "optB88-vdW": 0.0, "RPBE": 0.0}, {"member": "HCHO", "note": "For this halide the functionals may err downhill. rev-vdW-DF2's enthalpy of 1/2 [CoCl2]2(g) → Co(s) + Cl2(g) at 25 °C is 0.99 eV, 40% under ωB97M-V's 1.66 (which uses the metal's measured sublimation), and optB88-vdW's is near it. So their growth, above all by the precursor alone, may be false or begin too cold. With no Hubbard U, rev-vdW-DF2 forms CoO from its elements with a static energy of -1.58 eV, 32% less in size than r²SCAN+rVV10's -2.33, so it may miss an oxide. In rev-vdW-DF2 CoCl2's dose is over 10,000 times its vapour pressure at 50 to 225 °C, so it would probably just condense there. The model doesn't let it, so any growth there may be false. Near or below the simulated amounts of C*, DFT's layers rebuild the face or react, so their saturation is unsure, and a real face may go on reacting.", "rev-vdW-DF2": 0.0, "r²SCAN+rVV10": 0.0, "optB88-vdW": 0.0, "RPBE": 0.0}, {"member": "HCOOH", "note": "For this halide the functionals may err downhill. rev-vdW-DF2's enthalpy of 1/2 [CoCl2]2(g) → Co(s) + Cl2(g) at 25 °C is 0.99 eV, 40% under ωB97M-V's 1.66 (which uses the metal's measured sublimation), and optB88-vdW's is near it. So their growth, above all by the precursor alone, may be false or begin too cold. With no Hubbard U, rev-vdW-DF2 forms CoO from its elements with a static energy of -1.58 eV, 32% less in size than r²SCAN+rVV10's -2.33, so it may miss an oxide. In rev-vdW-DF2 CoCl2's dose is over 10,000 times its vapour pressure at 50 to 225 °C, so it would probably just condense there. The model doesn't let it, so any growth there may be false.", "rev-vdW-DF2": 0.0, "r²SCAN+rVV10": 0.0, "RPBE": 0.0}, {"member": "HI and then H2", "note": "For this halide the functionals may err downhill. rev-vdW-DF2's enthalpy of 1/2 [CoCl2]2(g) → Co(s) + Cl2(g) at 25 °C is 0.99 eV, 40% under ωB97M-V's 1.66 (which uses the metal's measured sublimation), and optB88-vdW's is near it. So their growth, above all by the precursor alone, may be false or begin too cold. In rev-vdW-DF2 CoCl2's dose is over 10,000 times its vapour pressure at 50 to 225 °C, so it would probably just condense there. The model doesn't let it, so any growth there may be false.", "RPBE": 225.0}, {"member": "NH3", "note": "Its outcome depends on steps whose tops weren't found. For this halide the functionals may err downhill. rev-vdW-DF2's enthalpy of 1/2 [CoCl2]2(g) → Co(s) + Cl2(g) at 25 °C is 0.99 eV, 40% under ωB97M-V's 1.66 (which uses the metal's measured sublimation), and optB88-vdW's is near it. So their growth, above all by the precursor alone, may be false or begin too cold. In rev-vdW-DF2 CoCl2's dose is over 10,000 times its vapour pressure at 50 to 225 °C, so it would probably just condense there. The model doesn't let it, so any growth there may be false.", "rev-vdW-DF2": 0.0, "r²SCAN+rVV10": 0.0, "optB88-vdW": 0.0, "RPBE": 0.0}, {"member": "NH3 and then H2", "note": "With shared crowding, 25 K. The model keeps such atoms on top, for another dose to remove, so a real film may be less pure, or that solid. For this halide the functionals may err downhill. rev-vdW-DF2's enthalpy of 1/2 [CoCl2]2(g) → Co(s) + Cl2(g) at 25 °C is 0.99 eV, 40% under ωB97M-V's 1.66 (which uses the metal's measured sublimation), and optB88-vdW's is near it. So their growth, above all by the precursor alone, may be false or begin too cold. In rev-vdW-DF2 CoCl2's dose is over 10,000 times its vapour pressure at 50 to 225 °C, so it would probably just condense there. The model doesn't let it, so any growth there may be false."}, {"member": "O2", "note": "With O2 or O3 alone, all 12 checked published processes of Co, Cu, Ni and W gave oxides, which can't grow in these cycles, so the growth of metallic Co is probably false. For this halide the functionals may err downhill. rev-vdW-DF2's enthalpy of 1/2 [CoCl2]2(g) → Co(s) + Cl2(g) at 25 °C is 0.99 eV, 40% under ωB97M-V's 1.66 (which uses the metal's measured sublimation), and optB88-vdW's is near it. So their growth, above all by the precursor alone, may be false or begin too cold. With no Hubbard U, rev-vdW-DF2 forms CoO from its elements with a static energy of -1.58 eV, 32% less in size than r²SCAN+rVV10's -2.33, so it may miss an oxide. CoO leaves as fast as its vapour pressure in the model allows at 650 °C in RPBE. That rate is an upper bound, and the pressure can be several powers of ten off, so any etching, onset or end of growth there is unsure. In rev-vdW-DF2 CoCl2's dose is over 10,000 times its vapour pressure at 50 to 225 °C, so it would probably just condense there. The model doesn't let it, so any growth there may be false.", "rev-vdW-DF2": 0.0, "r²SCAN+rVV10": 0.0, "optB88-vdW": 0.0, "RPBE": 0.0}, {"member": "O2 and then CH3OH", "note": "For this halide the functionals may err downhill. rev-vdW-DF2's enthalpy of 1/2 [CoCl2]2(g) → Co(s) + Cl2(g) at 25 °C is 0.99 eV, 40% under ωB97M-V's 1.66 (which uses the metal's measured sublimation), and optB88-vdW's is near it. So their growth, above all by the precursor alone, may be false or begin too cold. With no Hubbard U, rev-vdW-DF2 forms CoO from its elements with a static energy of -1.58 eV, 32% less in size than r²SCAN+rVV10's -2.33, so it may miss an oxide. CoO leaves as fast as its vapour pressure in the model allows at 650 °C in RPBE. That rate is an upper bound, and the pressure can be several powers of ten off, so any etching, onset or end of growth there is unsure. In rev-vdW-DF2 CoCl2's dose is over 10,000 times its vapour pressure at 50 to 225 °C, so it would probably just condense there. The model doesn't let it, so any growth there may be false.", "rev-vdW-DF2": 0.0, "r²SCAN+rVV10": 0.0, "optB88-vdW": 0.0, "RPBE": 0.0}, {"member": "O2 and then H2", "note": "With shared crowding, 75 K. At 225 °C rev-vdW-DF2 favours solid CoCl2 after CoCl2, by 0.03 eV an atom; and Co3O4 after O2, by 0.78 eV an atom. The model keeps such atoms on top, for another dose to remove, so a real film may be less pure, or that solid. For this halide the functionals may err downhill. rev-vdW-DF2's enthalpy of 1/2 [CoCl2]2(g) → Co(s) + Cl2(g) at 25 °C is 0.99 eV, 40% under ωB97M-V's 1.66 (which uses the metal's measured sublimation), and optB88-vdW's is near it. So their growth, above all by the precursor alone, may be false or begin too cold. With no Hubbard U, rev-vdW-DF2 forms CoO from its elements with a static energy of -1.58 eV, 32% less in size than r²SCAN+rVV10's -2.33, so it may miss an oxide. CoO leaves as fast as its vapour pressure in the model allows at 650 °C in RPBE. That rate is an upper bound, and the pressure can be several powers of ten off, so any etching, onset or end of growth there is unsure. In rev-vdW-DF2 CoCl2's dose is over 10,000 times its vapour pressure at 50 to 225 °C, so it would probably just condense there. The model doesn't let it, so any growth there may be false.", "RPBE": 225.0}, {"member": "O2 and then NH3", "note": "With shared crowding, 0 K. The model keeps such atoms on top, for another dose to remove, so a real film may be less pure, or that solid. For this halide the functionals may err downhill. rev-vdW-DF2's enthalpy of 1/2 [CoCl2]2(g) → Co(s) + Cl2(g) at 25 °C is 0.99 eV, 40% under ωB97M-V's 1.66 (which uses the metal's measured sublimation), and optB88-vdW's is near it. So their growth, above all by the precursor alone, may be false or begin too cold. With no Hubbard U, rev-vdW-DF2 forms CoO from its elements with a static energy of -1.58 eV, 32% less in size than r²SCAN+rVV10's -2.33, so it may miss an oxide. CoO leaves as fast as its vapour pressure in the model allows at 650 °C in RPBE. That rate is an upper bound, and the pressure can be several powers of ten off, so any etching, onset or end of growth there is unsure. In rev-vdW-DF2 CoCl2's dose is over 10,000 times its vapour pressure at 50 to 225 °C, so it would probably just condense there. The model doesn't let it, so any growth there may be false. Whether the film grows up to 400 °C in rev-vdW-DF2 is reversed if a metal atom can join or leave the film with one halogen, as at a kink.", "rev-vdW-DF2": 25.0, "optB88-vdW": 0.0, "RPBE": 0.0}, {"member": "Si2H6", "note": "With shared crowding, 125 K. At 225 °C rev-vdW-DF2 favours solid CoCl2 after CoCl2, by 0.03 eV an atom; and CoSi after Si2H6, by 0.70 eV an atom. The model keeps such atoms on top, for another dose to remove, so a real film may be less pure, or that solid. For this halide the functionals may err downhill. rev-vdW-DF2's enthalpy of 1/2 [CoCl2]2(g) → Co(s) + Cl2(g) at 25 °C is 0.99 eV, 40% under ωB97M-V's 1.66 (which uses the metal's measured sublimation), and optB88-vdW's is near it. So their growth, above all by the precursor alone, may be false or begin too cold. In rev-vdW-DF2 CoCl2's dose is over 10,000 times its vapour pressure at 50 to 225 °C, so it would probably just condense there. The model doesn't let it, so any growth there may be false.", "optB88-vdW": 350.0, "RPBE": 350.0}, {"member": "SiH(CH3)3", "note": "For this halide the functionals may err downhill. rev-vdW-DF2's enthalpy of 1/2 [CoCl2]2(g) → Co(s) + Cl2(g) at 25 °C is 0.99 eV, 40% under ωB97M-V's 1.66 (which uses the metal's measured sublimation), and optB88-vdW's is near it. So their growth, above all by the precursor alone, may be false or begin too cold. In rev-vdW-DF2 CoCl2's dose is over 10,000 times its vapour pressure at 50 to 225 °C, so it would probably just condense there. The model doesn't let it, so any growth there may be false. At 125 °C in r²SCAN+rVV10 the cycles don't settle, but swing, and their mean is given. Such swings need the model's uniform layer, and may not be real. Near or below the simulated amounts of C*, DFT's layers rebuild the face or react, so their saturation is unsure, and a real face may go on reacting.", "rev-vdW-DF2": 0.0, "r²SCAN+rVV10": 0.0, "optB88-vdW": 0.0, "RPBE": 25.0}, {"member": "SiH4", "note": "With shared crowding, 50 K. At 225 °C rev-vdW-DF2 favours solid CoCl2 after CoCl2, by 0.03 eV an atom; and Si after SiH4, by 2.04 eV an atom. The model keeps such atoms on top, for another dose to remove, so a real film may be less pure, or that solid. For this halide the functionals may err downhill. rev-vdW-DF2's enthalpy of 1/2 [CoCl2]2(g) → Co(s) + Cl2(g) at 25 °C is 0.99 eV, 40% under ωB97M-V's 1.66 (which uses the metal's measured sublimation), and optB88-vdW's is near it. So their growth, above all by the precursor alone, may be false or begin too cold. In rev-vdW-DF2 CoCl2's dose is over 10,000 times its vapour pressure at 50 to 225 °C, so it would probably just condense there. The model doesn't let it, so any growth there may be false. At 75 °C in RPBE the cycles don't settle, but swing, and their mean is given. Such swings need the model's uniform layer, and may not be real.", "r²SCAN+rVV10": 225.0, "optB88-vdW": 350.0, "RPBE": 350.0}, {"member": "Zn(C2H5)2", "note": "For this halide the functionals may err downhill. rev-vdW-DF2's enthalpy of 1/2 [CoCl2]2(g) → Co(s) + Cl2(g) at 25 °C is 0.99 eV, 40% under ωB97M-V's 1.66 (which uses the metal's measured sublimation), and optB88-vdW's is near it. So their growth, above all by the precursor alone, may be false or begin too cold. In rev-vdW-DF2 the equations couldn't be integrated at some temperatures up to 400 °C, which count as giving no growth. That rate is an upper bound, and the pressure can be several powers of ten off, so any etching, onset or end of growth there is unsure. In rev-vdW-DF2 CoCl2's dose is over 10,000 times its vapour pressure at 50 to 225 °C, so it would probably just condense there. The model doesn't let it, so any growth there may be false. Only thresholds tell the two apart, so it may still rise in step with the dose. At 100 °C in optB88-vdW the cycles don't settle, but swing, and their mean is given. Such swings need the model's uniform layer, and may not be real. Near or below the simulated amounts of C*, DFT's layers rebuild the face or react, so their saturation is unsure, and a real face may go on reacting.", "rev-vdW-DF2": 0.0, "r²SCAN+rVV10": 0.0, "optB88-vdW": 0.0, "RPBE": 25.0}, {"member": "chd", "note": "For this halide the functionals may err downhill. rev-vdW-DF2's enthalpy of 1/2 [CoCl2]2(g) → Co(s) + Cl2(g) at 25 °C is 0.99 eV, 40% under ωB97M-V's 1.66 (which uses the metal's measured sublimation), and optB88-vdW's is near it. So their growth, above all by the precursor alone, may be false or begin too cold. In rev-vdW-DF2 CoCl2's dose is over 10,000 times its vapour pressure at 50 to 225 °C, so it would probably just condense there. The model doesn't let it, so any growth there may be false. Near or below the simulated amounts of C*, DFT's layers rebuild the face or react, so their saturation is unsure, and a real face may go on reacting.", "rev-vdW-DF2": 0.0, "r²SCAN+rVV10": 0.0, "optB88-vdW": 0.0, "RPBE": 0.0}]}]}